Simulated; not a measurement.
{"formula": "Ca6Cu3N5", "space_group": "P4_2mc", "property": "effective masses", "method": {"name": "r²SCAN without spin–orbit coupling or phonons, as the bare bands' conductivity masses, averaged over each edge's carriers at 300 K", "program": "The DFT code and BoltzTraP2 26.3.1"}, "notes": ["A carrier's mass is the harmonic mean over directions.", "The distance to the next band is the least at one k-point, among the states within 0.1 eV of the edge.", "The remaining notes are on the crystal's structure and ground state.", "The gap in r²SCAN is typically 20 to 30% too narrow, by our tests."], "caution": "Some of these results are doubtful; see the notes after them.", "structure": {"cell": {"a": 8.186, "c": 6.893}, "sites": [["Ca", "2a", 0, 0, 0], ["Ca", "2c", 0, 0.5, 0.0285], ["Ca", "8f", 0.2663, 0.3007, 0.7223], ["Cu", "2b", 0.5, 0.5, 0.4834], ["Cu", "4d", 0.3555, 0, 0.9435], ["N", "2c", 0, 0.5, 0.6535], ["N", "4d", 0.215, 0, 0.7359], ["N", "4e", 0.2795, 0.5, 0.9958]], "relaxed_in": "r²SCAN", "starting_structure": "a guess, made by putting other elements into another crystal's structure, and relaxing or resizing it with learned potentials"}, "values": {"electron_mass_mₑ": 0.7, "electron_masses_by_direction_mₑ": {"in the ab plane": 0.89, "along c": 0.49}, "electron_density_of_states_mass_mₑ": 0.69, "effective_density_of_conduction_states_at_300_K_per_cm3": 1.4e+19, "conduction_bottom_at": "Γ", "distance_to_the_next_conduction_band_eV": 0.4, "hole_mass_mₑ": 6.1, "hole_masses_by_direction_mₑ": {"in the ab plane": 8.0, "along c": 4.1}, "hole_density_of_states_mass_mₑ": 6.4, "effective_density_of_valence_states_at_300_K_per_cm3": 4e+20, "valence_top_at": "M", "distance_to_the_next_valence_band_eV": 0.0}, "ground_state": {"method": "r²SCAN", "program": "dft", "energy_above_hull_meV_per_atom": 12, "magnetic_order": "none"}, "notes_on_the_results": {"notes": ["HSE06 puts the valence top at X, so the holes' masses may differ from these.", "The gap of these bands, 1.13 eV, is well under HSE06's with spin–orbit coupling, 1.94, so their edges may be other states than the real ones, or have other shapes."], "on_the_method": {"known_error": "We have no test on bands as narrow as its holes', whose masses depend strongly on the functional, and whose real carriers often hop as small polarons."}}, "run_times": {"this_property": ["r²SCAN single point with band energies, 5 runs (28 atoms, 24 k-points): from 18 s (bands at 20 k-points) to 2.5 min (bands at 320 k-points) on 16 vCPUs (AMD EPYC), summing to 6.3 min.", "BoltzTraP2, band interpolation and Boltzmann transport (28 atoms, 9 bands, 171 irreducible k-points): 2 s on 4 vCPUs (AMD EPYC).", "Together these used 1.7 vCPU-hours."]}}